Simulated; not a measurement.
{"series": "Wet etching by F⁻, with 3 further water molecules: SiR with three bridges to the cage Si₄O₆", "what_changes": "the group R on the centre", "about": "These values are gathered from the members' own records, and the series may have further members that aren't given here. A pair of members is compared in the methods that have both. The methods disagree on it if two put it in opposite orders, each by more than any stated margin, and it's otherwise too close to tell if one is within that margin. Signs are counted likewise. A percentage is null where the mean size is within the margin. Agreement between methods doesn't show that they're right.", "quantities": [{"quantity": "the free-energy barrier at 25 °C, in kJ/mol, as the largest rise from the separate reactants, their complex or an intermediate", "methods_and_checks": ["Each cluster is a free molecule, whose name gives the bond that breaks after a dash, or as atoms 1 and 2 of its SMILES, and one step's rate isn't a film's etch rate. The functionals' values are def2-TZVPD single points by PySCF 2.15.1, in SMD water unless another continuum is named, on B3LYP-D4's structures, which a learned potential proposed, and with B3LYP-D4's vibrations. Any CCSD(T) is Psi4 1.11's DLPNO, with MP2's correction to the basis limit and ωB97M-V's solvation. The separate reactants are the cluster alone, and the etchant with its waters, each at 1 mol/L but for water, which is pure. Every method's barrier is along the path whose top is the lowest found by ωB97M-V, though it may start from a minimum beside that path, and every method's highest free energy is on that same path, which needn't be the lowest by the other methods. These calculations missed their check against measurements. ωB97M-V's barriers are 13 kJ/mol (17%) off on average for molecules in water, and order 49 of 53 clearly different pairs rightly, but its differences are about as far off as the measured ones are large. Against films' etch rates it's 27 kJ/mol (30%) off for Si, Ge and their compounds, and 44 (54%) too low for metals' oxides. It orders only 24 of 35 clear pairs of films rightly, and wrongly makes nitride faster than silica in dilute HF, and Ge slower than Si in H₂O₂."], "members": [{"member": "Si(OH)–O at a corner of the cage Si₄O₆, whose other corners bear H", "note": "Associative.", "ωB97M-V": 31.3, "PBE0-D3(BJ)": 38.1, "r²SCAN-D4": 27.8, "LC-ωPBE-D3(BJ)": 39.9, "ωB97M-V in C-PCM": 30.0}, {"member": "SiF–O at a corner of the cage Si₄O₆, whose other corners bear H", "note": "Associative.", "ωB97M-V": 36.1, "PBE0-D3(BJ)": 39.7, "r²SCAN-D4": 32.8, "LC-ωPBE-D3(BJ)": 40.0, "ωB97M-V in C-PCM": 40.1}, {"member": "SiH–O at a corner of the cage Si₄O₆, whose other corners bear H", "note": "Associative. Its record lists a doubt.", "ωB97M-V": 38.7, "PBE0-D3(BJ)": 39.8, "r²SCAN-D4": 36.1, "LC-ωPBE-D3(BJ)": 40.6, "ωB97M-V in C-PCM": 42.5}, {"member": "Si(CH₃)–O at a corner of the cage Si₄O₆, whose other corners bear H", "note": "Associative.", "ωB97M-V": 42.0, "PBE0-D3(BJ)": 49.1, "r²SCAN-D4": 40.9, "LC-ωPBE-D3(BJ)": 48.5, "ωB97M-V in C-PCM": 47.3}], "agreement": {"margin": 4.0, "all methods": {"on_each_member's_sign": {"agree": 4, "disagree": 0}, "on_each_pair's_order": {"agree": 2, "disagree": 0, "too_close_to_tell": 4}}, "PBE0-D3(BJ) against ωB97M-V": {"on_each_member's_sign": {"agree": 4, "disagree": 0}, "on_each_pair's_order": {"agree": 2, "disagree": 0, "too_close_to_tell": 4}, "mean_difference": 4.65, "mean_absolute_difference_as_percent_of_the_mean_size": 12.6, "mean_absolute_difference_in_changes_between_members_as_percent_of_their_mean_size": 61.1}, "r²SCAN-D4 against ωB97M-V": {"on_each_member's_sign": {"agree": 4, "disagree": 0}, "on_each_pair's_order": {"agree": 4, "disagree": 0, "too_close_to_tell": 2}, "mean_difference": -2.63, "mean_absolute_difference_as_percent_of_the_mean_size": 7.1, "mean_absolute_difference_in_changes_between_members_as_percent_of_their_mean_size": 22.8}, "LC-ωPBE-D3(BJ) against ωB97M-V": {"on_each_member's_sign": {"agree": 4, "disagree": 0}, "on_each_pair's_order": {"agree": 2, "disagree": 0, "too_close_to_tell": 4}, "mean_difference": 5.22, "mean_absolute_difference_as_percent_of_the_mean_size": 14.1, "mean_absolute_difference_in_changes_between_members_as_percent_of_their_mean_size": 65.4}, "ωB97M-V in C-PCM against ωB97M-V": {"on_each_member's_sign": {"agree": 4, "disagree": 0}, "on_each_pair's_order": {"agree": 4, "disagree": 0, "too_close_to_tell": 2}, "mean_difference": 2.95, "mean_absolute_difference_as_percent_of_the_mean_size": 9.7, "mean_absolute_difference_in_changes_between_members_as_percent_of_their_mean_size": 57.6}}}, {"quantity": "the path's highest free energy above the separate reactants at 25 °C, in kJ/mol", "methods_and_checks": ["Each cluster is a free molecule, whose name gives the bond that breaks after a dash, or as atoms 1 and 2 of its SMILES, and one step's rate isn't a film's etch rate. The functionals' values are def2-TZVPD single points by PySCF 2.15.1, in SMD water unless another continuum is named, on B3LYP-D4's structures, which a learned potential proposed, and with B3LYP-D4's vibrations. Any CCSD(T) is Psi4 1.11's DLPNO, with MP2's correction to the basis limit and ωB97M-V's solvation. The separate reactants are the cluster alone, and the etchant with its waters, each at 1 mol/L but for water, which is pure. Every method's barrier is along the path whose top is the lowest found by ωB97M-V, though it may start from a minimum beside that path, and every method's highest free energy is on that same path, which needn't be the lowest by the other methods. These calculations missed their check against measurements. ωB97M-V's barriers are 13 kJ/mol (17%) off on average for molecules in water, and order 49 of 53 clearly different pairs rightly, but its differences are about as far off as the measured ones are large. Against films' etch rates it's 27 kJ/mol (30%) off for Si, Ge and their compounds, and 44 (54%) too low for metals' oxides. It orders only 24 of 35 clear pairs of films rightly, and wrongly makes nitride faster than silica in dilute HF, and Ge slower than Si in H₂O₂."], "members": [{"member": "Si(OH)–O at a corner of the cage Si₄O₆, whose other corners bear H", "ωB97M-V": 31.3, "PBE0-D3(BJ)": 38.1, "r²SCAN-D4": 27.8, "LC-ωPBE-D3(BJ)": 39.9, "ωB97M-V in C-PCM": 30.0}, {"member": "SiF–O at a corner of the cage Si₄O₆, whose other corners bear H", "ωB97M-V": 36.1, "PBE0-D3(BJ)": 39.7, "r²SCAN-D4": 32.8, "LC-ωPBE-D3(BJ)": 40.0, "ωB97M-V in C-PCM": 40.1}, {"member": "SiH–O at a corner of the cage Si₄O₆, whose other corners bear H", "ωB97M-V": 38.7, "PBE0-D3(BJ)": 39.8, "r²SCAN-D4": 36.1, "LC-ωPBE-D3(BJ)": 40.6, "ωB97M-V in C-PCM": 42.5}, {"member": "Si(CH₃)–O at a corner of the cage Si₄O₆, whose other corners bear H", "ωB97M-V": 42.0, "PBE0-D3(BJ)": 49.1, "r²SCAN-D4": 40.9, "LC-ωPBE-D3(BJ)": 48.5, "ωB97M-V in C-PCM": 47.3}], "agreement": {"margin": 4.0, "all methods": {"on_each_member's_sign": {"agree": 4, "disagree": 0}, "on_each_pair's_order": {"agree": 2, "disagree": 0, "too_close_to_tell": 4}}, "PBE0-D3(BJ) against ωB97M-V": {"on_each_member's_sign": {"agree": 4, "disagree": 0}, "on_each_pair's_order": {"agree": 2, "disagree": 0, "too_close_to_tell": 4}, "mean_difference": 4.65, "mean_absolute_difference_as_percent_of_the_mean_size": 12.6, "mean_absolute_difference_in_changes_between_members_as_percent_of_their_mean_size": 61.1}, "r²SCAN-D4 against ωB97M-V": {"on_each_member's_sign": {"agree": 4, "disagree": 0}, "on_each_pair's_order": {"agree": 4, "disagree": 0, "too_close_to_tell": 2}, "mean_difference": -2.63, "mean_absolute_difference_as_percent_of_the_mean_size": 7.1, "mean_absolute_difference_in_changes_between_members_as_percent_of_their_mean_size": 22.8}, "LC-ωPBE-D3(BJ) against ωB97M-V": {"on_each_member's_sign": {"agree": 4, "disagree": 0}, "on_each_pair's_order": {"agree": 2, "disagree": 0, "too_close_to_tell": 4}, "mean_difference": 5.22, "mean_absolute_difference_as_percent_of_the_mean_size": 14.1, "mean_absolute_difference_in_changes_between_members_as_percent_of_their_mean_size": 65.4}, "ωB97M-V in C-PCM against ωB97M-V": {"on_each_member's_sign": {"agree": 4, "disagree": 0}, "on_each_pair's_order": {"agree": 4, "disagree": 0, "too_close_to_tell": 2}, "mean_difference": 2.95, "mean_absolute_difference_as_percent_of_the_mean_size": 9.7, "mean_absolute_difference_in_changes_between_members_as_percent_of_their_mean_size": 57.6}}}]}